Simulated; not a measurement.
{"reaction": "RuO4 + Si(NH2)(OSiH3)3 → RuO3(NHSi(OSiH3)3)(OH)", "site": "Si(NH2)(OSiH3)3 stands for an amino group on oxide. The surface is silicon oxynitride.", "what": "Addition across Ru=O. It breaks H–N, and makes Ru–N and H–O.", "about": "In area-selective deposition, unwanted growth often starts at a few sites or flaws of the surface that should stay bare. This is one first reaction at such a site, of a precursor, a fragment of one, an inhibitor, a co-reactant or a by-product. The second reactant is a small molecule that stands for one site of a surface, and its other groups only cap the bonds that would go on into the solid. It's free in the gas, so it lacks the solid's stiffness, crowding and neighbouring sites, and a cap that bends round and binds can set a value or a trend. Each molecule is taken as a monomer, though some dimerise, as many of Al's do. The entropies and rates are those of two free molecules, so they don't give a chance of sticking to a surface. The reaction was listed by rule, so the same pair may react faster in another way, and its molecules may never have been made. A complex may be held by a cap, and needn't be the lowest. Formulas show which atoms were joined at the start, and no multiple bonds.", "method": {"program": "PySCF 2.15.1, in Gaussian basis sets with density fitting. Elements beyond Kr have scalar-relativistic core potentials, and lighter ones no relativity.", "search": "The learned potential OrbMol-v2 searched each molecule's shapes, conformers and spins. It sought the path from random guesses with the bonds half made, and by drawing the free molecules together, and followed each saddle down on both sides. Isomers of one complex are taken to interconvert freely.", "structures": "The lowest few forms of each molecule and the lowest path's saddles were relaxed in ωB97X-D3(BJ), in def2-TZVP with def2-SVP on C and H. So were that path's intermediates, and the reactants' complex and the deepest one where the potential binds them by over 34 kJ/mol, in one whole spin. That functional also gave the harmonic vibrations (by finite differences), the dipoles, the Mayer bond orders and the Hirshfeld charges, whose free atoms are spherical, spin-restricted Hartree–Fock ones.", "energies": "Single points on those structures in def2-TZVPD, with no counterpoise correction. ωB97M-V is the main method, and each molecule has the spin that is lowest in it. Open shells are unrestricted, and so is a singlet saddle, pair's complex or molecule with a partly filled d shell, where ωB97X-D3(BJ) finds that lower. Those states were tested for stability only in that functional, from which the others start. The d⁰ molecules of Cr, Ru and Os were tested too, unless a doubt says otherwise, but are taken as open shells only where all four functionals prefer that by 8 kJ/mol or more, since exact exchange favours it. Other singlet molecules are restricted and untested. r²SCAN has no exact exchange, and usually puts barriers too low. Spin–orbit coupling is left out, but for the levels of free O, OH and halogen atoms, which are from separate first-order PBE0 runs in our DFT code.", "thermal_terms": "Ideal gases at 1 bar, of rigid rotors with unscaled harmonic vibrations, each in one conformer. The entropy of modes under about 100 cm⁻¹ is damped by Grimme's formula. All the methods share these terms.", "rates": "Transition-state theory from the free reactants over each saddle, with Eckart's tunnelling. That is in series with their meeting, as hard spheres 5 Å across, and with the products' parting, by detailed balance with such a meeting (or for a single product, with its falling apart at kT/h). They're forward rates, in the limit of high pressure, with any complex in a steady state. An error of 10 kJ/mol changes one eightfold at 300 °C. The shared entropies' error can be tenfold too, and isn't in the spread."}, "known_errors": ["Against measurements on small molecules, ωB97M-V missed three of our five marks. Its reaction enthalpies are off by 7 kJ/mol on average (8%) in 27 cases with no transition metal, which passed, and by 20 (24%) in 14 with one, which missed. Its 16 rates of abstraction are off threefold on average, which passed. Its 12 other rates are off twentyfold, and their changes between like cases by 106%, which missed. The worst are its only two of transition metals: Ti(NMe2)4 with NH3 is ten million times too slow, for no known reason, and Fe(CO)4 with H2, which changes spin, 20,000 times too fast. Its 20 activation energies are off by 7 kJ/mol (42%), which missed. In that order CCSD(T), which lacks that Ti case, is off by 6%, 16%, elevenfold, eightfold and 21%. Four more cases have no calculated rate. Nearly all the rates are of silanes and germanes, and none is of Mo, W, Ru, Rh or Ir, nor of an exchange between centres, a silylation, an addition to an oxo or a transfer of O.", "In 47 random cases with a rate, most of them small, a separate search from other random starts gave one over ten times higher in 1 (2%), by 300,000 times, and over ten times lower in 2.", "DFT refines only the potential's lowest saddle for a stage, unless that fails. ", "No site's model was checked against a measurement on a surface. So a small difference between two sites may be chance."], "molecules": {"RuO4": {"spin": "singlet", "charges_e": ["Ru +1.07"], "dipole_D": 0.0, "symmetry_number": 12}, "Si(NH2)(OSiH3)3": {"spin": "singlet", "reacting_bonds": ["H–N 1.01 Å, order 0.93"], "dipole_D": 1.16, "symmetry_number": 1}, "RuO3(NHSi(OSiH3)3)(OH)": {"spin": "singlet", "reacting_bonds": ["Ru–N 1.91 Å, order 0.98", "H–O 0.97 Å, order 0.94"], "charges_e": ["Ru +1.01"], "dipole_D": 1.1, "symmetry_number": 1}}, "the_parted_bond_in_the_product": "H–N 3.97 Å, order 0.00", "reaction_enthalpy_at_298_K_kJ_mol": {"ωB97M-V": 101.5, "PW6B95-D3(BJ)": 86.4, "PBE0-D3(BJ)": 91.4, "r²SCAN-D4": 84.3, "range": "17.2 kJ/mol, 19% of their mean size", "signs": "agree"}, "of_which_zero_point_kJ_mol": 7.7, "reaction_entropy_at_298_K_J_mol_K": -190.7, "ωB97M-V_reaction_free_energy_at_1_bar_kJ_mol": {"100 °C": 172.9, "200 °C": 192.2, "300 °C": 211.2, "400 °C": 230.0}, "paths": [{"whole_spin": "singlet", "tries": 176, "path": "The lowest found. A lower one may exist.", "stages": [{"saddle_between": "the reactants' complex and the product, by descents on the potential, whose saddle is like this one", "imaginary_mode_cm-1": "1400i", "enthalpy_over_the_free_reactants_at_298_K_kJ_mol": {"ωB97M-V": 129.6, "PW6B95-D3(BJ)": 121.1, "PBE0-D3(BJ)": 115.8, "r²SCAN-D4": 102.6, "range": "27.0 kJ/mol, 23% of their mean size", "signs": "agree"}, "of_which_zero_point_kJ_mol": -8.3, "entropy_at_298_K_J_mol_K": -181.4, "parting": ["H–N 1.35 Å, order 0.34"], "forming": ["Ru–N 2.21 Å, order 0.61", "H–O 1.16 Å, order 0.58"], "charge_on_the_first_reactants_atoms_e": 0.03, "spin_on_them": -0.15, "structure_Å": "Ru 0.00 0.00 0.00; O 0.02 1.50 0.72; O 1.55 -0.77 -0.50; O -0.11 -1.10 1.28; O -1.36 -0.27 -0.92; N 0.85 1.05 -1.75; H 1.14 1.98 -1.50; H 1.63 0.03 -1.34; Si 0.04 0.92 -3.27; O -1.39 1.66 -3.24; Si -2.68 1.82 -4.26; H -2.49 0.92 -5.43; H -2.77 3.22 -4.72; H -3.91 1.44 -3.53; O 0.97 1.60 -4.42; Si 1.96 1.00 -5.59; H 2.60 2.16 -6.27; H 3.00 0.13 -4.99; H 1.16 0.22 -6.58; O -0.11 -0.66 -3.62; Si -1.21 -1.88 -3.58; H -2.58 -1.32 -3.46; H -0.92 -2.77 -2.43; H -1.09 -2.64 -4.85"}]}], "rates": {"°C": [100, 200, 300, 400], "log10_rate_constant_cm3_per_molecule_and_s": {"ωB97M-V": [-33.6, -29.8, -27.3, -25.5], "PW6B95-D3(BJ)": [-32.3, -28.9, -26.5, -24.8], "PBE0-D3(BJ)": [-31.6, -28.3, -26.1, -24.4], "r²SCAN-D4": [-29.8, -26.9, -24.9, -23.4], "range": [3.8, 2.9, 2.4, 2.1]}, "ωB97M-V_log10_chance_per_collision": [-23.9, -20.2, -17.8, -16.0], "ωB97M-V_limited_at_300_°C_by": "a saddle", "ωB97M-V_tunnelling_factor_at_the_highest_saddle": [3.6, 2.2, 1.7, 1.5]}, "doubts": ["Some of these results are doubtful; see the notes after them."], "notes_on_the_results": {"doubts": ["In ωB97X-D3(BJ) RuO3(NHSi(OSiH3)3)(OH) has a singlet form at least 170 kJ/mol lower, in which a new N–O bond has formed, so it may not last.", "RuO3(NHSi(OSiH3)3)(OH) also has an open-shell singlet, whose energy over the closed shell in kJ/mol is -43 in ωB97M-V, -24 in PW6B95-D3(BJ), -24 in PBE0-D3(BJ), +2 in r²SCAN-D4. Exact exchange favours such states, and the functionals don't all clearly prefer it, so every method's values are for the closed shell.", "The singlet saddle mixes spins (⟨S²⟩ is 0.39 in ωB97M-V, for 0), so one determinant describes it poorly, and nothing was projected out.", "On the potential the singlet saddle's descent towards the products stops in a strained form, about 53 kJ/mol over them. The way between the two wasn't sought, so the barrier may be higher."]}, "run_times": ["search over shapes, conformers and spins, with the learned potential OrbMol-v2, 3 runs (5 to 24 atoms): 20 to 206 s each on 4 vCPUs (AMD EPYC, Intel Xeon).", "ωB97X-D3(BJ) relaxations and vibrations, and single points in four functionals, in PySCF, 2 runs (5 atoms): 175 to 1,691 s each on 8 vCPUs (AMD EPYC).", "ωB97X-D3(BJ) relaxations and vibrations, and single points in four functionals, in PySCF (19 atoms): 1,183 s on 16 vCPUs (AMD EPYC).", "ωB97X-D3(BJ) relaxations and vibrations, and single points in four functionals, in PySCF, 3 runs (24 atoms): 5,113 to 10,843 s each on 32 vCPUs (AMD EPYC, Intel Xeon).", "search for a reaction's path, with the learned potential OrbMol-v2, 2 runs (24 atoms): 901 to 1,295 s each on 16 vCPUs (AMD EPYC).", "ωB97X-D3(BJ) saddle search and vibrations, and single points in four functionals, in PySCF (24 atoms): 9,877 s on 32 vCPUs (AMD EPYC)."]}